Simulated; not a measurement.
{"formula": "SrGa2(P2O7)2", "space_group": "P-1", "property": "dielectric response", "method": {"name": "r²SCAN perturbation theory, at 0 K", "program": "dft", "known_error": "In our tests against measurements, in r²SCAN, electronic permittivities of main-group and closed-shell compounds were typically 4% too high (65 crystals), and static ones under 20 were 4% off (85, mostly measured at room temperature)."}, "notes": ["The indices and the reflectance, at normal incidence, hold well below the gap and above the vibrations, and the polarisability is by Clausius and Mossotti's relation. A single permittivity is a mean over directions, and the single index and the reflectance follow from the mean electronic permittivity. The principal indices are listed lowest first, and the birefringence is their spread.", "Tensors have x along a and y in the plane of a and b, and a Born tensor is that of the atom at its site's listed position, with a row for each direction of the field. An element's sites are numbered in the structure's order.", "The listed frequencies are harmonic, at Γ and transverse, with each degenerate set given once. Stability away from Γ wasn't calculated.", "The remaining notes are on the crystal's structure and ground state.", "The gap in r²SCAN is typically 20 to 30% too narrow, by our tests."], "structure": {"cell": {"a": 4.741, "b": 7.08, "c": 7.732, "alpha": 90.03, "beta": 87.32, "gamma": 73.15}, "sites": [["Sr", "1a", 0, 0, 0], ["Ga", "1b", 0, 0, 0.5], ["Ga", "1e", 0.5, 0.5, 0], ["P", "2i", 0.0362, 0.3766, 0.2434], ["P", "2i", 0.384, 0.2342, 0.6961], ["O", "2i", 0.0961, 0.1836, 0.3372], ["O", "2i", 0.117, 0.6453, 0.9235], ["O", "2i", 0.1777, 0.103, 0.7008], ["O", "2i", 0.1912, 0.4525, 0.6455], ["O", "2i", 0.317, 0.4319, 0.2072], ["O", "2i", 0.3748, 0.8154, 0.4429], ["O", "2i", 0.4896, 0.2433, 0.8809]], "relaxed_in": "r²SCAN", "starting_structure": "a guess, made by putting other elements into another crystal's structure, and relaxing or resizing it with learned potentials"}, "values": {"static_permittivity": 8.75, "electronic_permittivity": 2.77, "ionic_permittivity": 5.99, "refractive_index": 1.66, "principal_refractive_indices": [1.651, 1.664, 1.678], "birefringence": 0.027, "reflectance_below_the_gap": 0.062, "electronic_polarisability_Å3_per_formula_unit": 22.0, "static_permittivity_tensor": [[9.74, 0.18, 1.33], [0.18, 7.83, 1.01], [1.33, 1.01, 8.7]], "electronic_permittivity_tensor": [[2.76, 0.01, -0.01], [0.01, 2.8, 0.03], [-0.01, 0.03, 2.74]], "born_charges_e": [{"site": "Sr", "mean": 2.56, "tensor": [[2.17, -0.02, -0.15], [0.06, 2.96, -0.05], [0.01, -0.03, 2.56]]}, {"site": "Ga1", "mean": 3.67, "tensor": [[3.65, -0.18, 0.24], [0.29, 3.71, -0.04], [-0.46, 0.15, 3.64]]}, {"site": "Ga2", "mean": 3.31, "tensor": [[3.69, 0.26, -0.41], [0.07, 2.95, 0.04], [0.39, 0.25, 3.29]]}, {"site": "P1", "mean": 3.66, "tensor": [[3.65, 0.12, 0.11], [-0.16, 3.88, 0.03], [-0.21, -0.46, 3.44]]}, {"site": "P2", "mean": 3.6, "tensor": [[3.72, -0.03, -0.03], [-0.08, 3.69, 0.34], [0.07, 0.48, 3.41]]}, {"site": "O1", "mean": -1.76, "tensor": [[-1.12, -0.23, 0.07], [-0.24, -2.38, 0.74], [0.15, 0.84, -1.76]]}, {"site": "O2", "mean": -1.75, "tensor": [[-1.81, 0.1, -0.61], [0.14, -1.59, -0.07], [-0.64, -0.03, -1.86]]}, {"site": "O3", "mean": -1.76, "tensor": [[-2.1, -0.65, -0.14], [-0.77, -1.59, -0.11], [-0.18, -0.21, -1.6]]}, {"site": "O4", "mean": -1.74, "tensor": [[-1.29, 0.74, 0.07], [0.82, -2.75, -0.3], [0.16, -0.37, -1.19]]}, {"site": "O5", "mean": -1.64, "tensor": [[-2.32, -0.42, 0.54], [-0.34, -1.16, 0.18], [0.56, 0.24, -1.43]]}, {"site": "O6", "mean": -1.65, "tensor": [[-1.96, 0.44, 0.65], [0.52, -1.35, -0.47], [0.65, -0.37, -1.64]]}, {"site": "O7", "mean": -1.73, "tensor": [[-1.53, -0.11, -0.5], [-0.08, -1.56, -0.31], [-0.53, -0.3, -2.11]]}], "infrared_active_frequencies_cm-1": [54, 92, 123, 139, 177, 196, 206, 219, 231, 235, 243, 264, 298, 312, 318, 370, 399, 429, 455, 499, 531, 544, 570, 604, 629, 746, 952, 1008, 1036, 1046, 1115, 1167, 1190], "permittivity_that_each_adds": [1.09, 0.83, 0.26, 0.02, 0.04, 0.65, 0.12, 0.36, 0.22, 0.24, 0.21, 0.22, 0.31, 0.11, 0.08, 0.0, 0.06, 0.04, 0.09, 0.02, 0.13, 0.1, 0.01, 0.04, 0.07, 0.03, 0.12, 0.16, 0.06, 0.06, 0.07, 0.09, 0.07], "other_optical_frequencies_cm-1": [103, 138, 155, 191, 211, 238, 256, 271, 334, 361, 401, 421, 466, 496, 521, 538, 566, 581, 629, 773, 933, 1007, 1034, 1055, 1111, 1148, 1242], "highest_polar_longitudinal_frequency_cm-1": 1281}, "ground_state": {"method": "r²SCAN", "program": "dft", "energy_above_hull_meV_per_atom": 0, "magnetic_order": "none"}, "notes_on_the_results": {"notes": ["Of the 5.99 that the ions add to the mean permittivity, 1.09 comes from the vibration at 54 cm⁻¹ (kinetic energy 83% Sr), 0.83 from that at 92 cm⁻¹ (70% Sr and 16% O) and 0.65 from that at 196 cm⁻¹ (51% Ga and 39% O). The polar vibrations' mean frequency, weighted by what each adds and taken over inverse squares, is 105 cm⁻¹.", "The lowest optical vibration's kinetic energy is 83% Sr, and the highest one's 62% O and 38% P.", "The structure's symmetry forbids piezoelectricity."]}, "run_times": {"this_property": ["r²SCAN DFPT Γ-point phonons, permittivity and Born charges with their ground state (21 atoms, 40 k-points, further k-points of its own for the field's response): 60 s on 16 vCPUs (Intel Xeon)."]}}